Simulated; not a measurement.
{"material": "P2₁/c NdPO₄(001) on Fm-3m Xe(110)", "family": "junctions of semiconductors and insulators", "design": {"substrate": "Xe", "film": "NdPO4", "fit": 1}, "method": "One abrupt interface between two stoichiometric slabs in vacuum, at 0 K, with the film strained to the substrate. Indices are on the axes of each space group's standard setting. Each crystal was relaxed beforehand in r²SCAN+rVV10 in VASP. The learned potential PET-MAD ranked its faces and endings, and with D3 chose the arrangement, and but for magnetic metals and some other magnets set the film's thinning and inner displacements and each slab's far face, which DFT holds as they are. r²SCAN+rVV10 in our DFT code (PAW, 480 eV, dipole correction) relaxed up to 6 Å on each side of the interface, and the same atoms of each slab alone, for up to three pairs of endings. The values are those of the pair with the highest work of separation less the cost of its two cuts, which is the potential's less what the bare slabs gain in DFT. Band edges are those of the unstrained bulk crystals in HSE06, plus any spin–orbit shift from r²SCAN in VASP, lined up by the atoms' potentials in each slab's middle, and followed to the interface along any field there.", "check_against_measurements": {"summary": "The valence offsets were compared with published measurements on 103 pairs, whatever face was measured, and the conduction offsets on 40, many of them derived from measured gaps. They were 0.91 and 0.93 eV off (root mean square). Half of the valence offsets were within 0.38 eV, but 19 missed by over 1 eV, and the worst by 3.9 eV. Sorted afterwards, those with a face that is said to be made neutral by a partly filled plane, or with a warning of a field, did no better than predicting no change, and those with a gap of over 6 eV were about 1.2 eV off. The work and the dipole are unchecked. About a fifth of the library was added after this comparison: most of its magnets, ordered alloys and semimetals, every crystal of over 24 atoms, and those with Pr, Nd or a noble gas.", "properties": {"valence offset": {"bar": "missed, with a mean error in a change of 0.92 eV, against a bar of 0.35 and 1.76 for predicting no change", "least_change_taken_as_resolved": "0.95 eV"}, "conduction offset": {"bar": "missed, with a mean error in a change of 0.70 eV, against a bar of 0.35 and 1.42 for predicting no change", "least_change_taken_as_resolved": "0.95 eV"}}}, "known_limit": "Our DFT code often warns that a k-mesh, which is shifted off Γ, lacks the crystal's symmetry. For 107 bulk crystals with that warning, the HSE06 gaps were within 0.1 eV of VASP's. Its effect on the slabs is untested.", "warnings": ["The 4f electrons of Nd are held in the core, as for a trivalent atom, by pslibrary's PAW files with an added f projector that was set by agreement with VASP.", "In real NdPO₄, 4f levels can lie inside this gap, which may then be narrower by half an eV or more, and neither code has them.", "Nothing tests how far the two crystals would react in time, or whether this interface could be grown. Other faces, endings or oxygen contents can give very different values."], "substrate": {"formula": "Xe", "space_group": "Fm-3m", "lattice_lengths_A": [6.121, 6.121, 6.121], "face": "(110)", "cells_in_the_ending": 1, "outer_planes_before_relaxing": "Xe, Xe at 2.2 Å", "hse06_gap_eV": 6.97, "r2scan_rvv10_gap_without_spin_orbit_coupling_eV": 6.83, "spin_orbit_coupling_included": true, "bare_ionisation_energy_eV": 7.96, "bare_electron_affinity_eV": 0.99}, "film": {"formula": "NdPO4", "space_group": "P2_1/c", "lattice_lengths_A": [6.391, 6.945, 8.117], "face": "(001)", "cells_in_the_ending": 1, "outer_planes_before_relaxing": "O, O₂ at 0.6 Å, NdP at 1.2 Å, NdO₂ at 1.5 Å", "on_the_relaxed_bare_face": "each element's outermost atom lies at a depth of 0.0 Å for O, 1.0 Å for P and 1.4 Å for Nd", "note": "The lattice lengths are the unstrained crystal's, and the bare levels the strained film's.", "hse06_gap_eV": 7.51, "r2scan_rvv10_gap_without_spin_orbit_coupling_eV": 6.37, "spin_orbit_coupling_included": true, "bare_ionisation_energy_eV": 8.94, "bare_electron_affinity_eV": 1.43}, "fit": "3 cells of NdPO₄(001) on 5 of Xe(110), with [100] along [001], in 132.5 Å² and 261 atoms; the film is strained by +3.9% and −4.2% in the plane and +0.3% along its normal", "values": {"valence_offset_eV": -0.36, "conduction_offset_eV": 0.19, "work_of_separation_J_per_m2": 0.19, "shortest_distance_across_A": 3.43, "interface_dipole_eV": 0.63, "alignment": "straddling (type I), with the lower conduction edge in Xe and the higher valence edge in Xe"}, "standard_errors": {}, "definitions": {"valence_offset_eV": "The film's valence edge less the substrate's.", "conduction_offset_eV": "The film's conduction edge less the substrate's.", "work_of_separation_J_per_m2": "The energy to part the interface into two relaxed slabs, with the film still strained.", "shortest_distance_across_A": "The shortest distance between an atom of the substrate and one of the film.", "interface_dipole_eV": "How far joining raises the film's levels against the substrate's, from where a common vacuum level puts them."}, "search": ["the learned potential PET-MAD, with D3's dispersion, relaxed 32 placings, and has a work of separation of 0.11 J/m² for this one", "NdPO₄ ends, before relaxing and in one cell of its face, in O, O₂ at 0.6 Å, NdP at 1.2 Å, NdO₂ at 1.5 Å", "the potential has no spin, and was given La in place of Nd"], "other_endings": [], "bonding": "shortest distance across 3.43 Å (O–Xe, the film's atom first); contacts within 1.17 times their covalent radii and 0.7 Å of both atoms' shortest: Nd–Xe 3.0 per nm² at 3.65–3.80 Å", "structure": {"cell_A": [[0.0, 6.121, 0.0], [-21.641, 0.0, 0.0], [0.0, 0.0, 53.76]], "symbols": "Xe Xe Xe Xe Xe Xe Xe Xe Xe Xe Xe Xe Xe Xe Xe Xe Xe Xe Xe Xe Xe Xe Xe Xe Xe Xe Xe Xe Xe Xe Xe Xe Xe Xe Xe Xe Xe Xe Xe Xe Xe Xe Xe Xe Xe O O O P Nd O O Nd P O O O O O O P Nd O O Nd P O O O O O O P Nd O O Nd P O O O O O O P Nd O O Nd P O O O O O O P Nd O O Nd P O O O O O O P Nd O O Nd P O O O O O O P Nd O O Nd P O O O O O O P Nd O O Nd P O O O O O O P Nd O O Nd P O O O O O O P Nd O O Nd P O O O O O O P Nd O O Nd P O O O O O O P Nd O O Nd P O O O O O O P Nd O O Nd P O O O O O O P Nd O O Nd P O O O O O O P Nd O O Nd P O O O O O O P Nd O O Nd P O O O O O O P Nd O O Nd P O O O O O O P Nd O O Nd P O O O", "substrate_atoms": 45, "positions_from_the_learned_potential_A": [[-17.33, 0.0, 7.18], [-15.17, 3.06, 9.44], [-17.34, 6.12, 11.65], [-15.15, 3.06, 13.87], [-17.31, 0.0, 16.04], [-15.15, 3.06, 18.2], [-17.31, 6.12, 20.39], [-15.13, 3.03, 22.73], [-17.35, 6.04, 24.7], [-13.01, 0.0, 7.18], [-10.84, 3.06, 9.44], [-13.01, 6.12, 11.65], [-10.82, 3.06, 13.87], [-12.98, 0.0, 16.04], [-10.82, 3.06, 18.2], [-13.0, 6.12, 20.45], [-10.86, 3.08, 22.7], [-12.93, 0.02, 25.07], [-8.68, 0.0, 7.18], [-6.52, 3.06, 9.44], [-8.68, 6.12, 11.65], [-6.49, 3.06, 13.87], [-8.66, 0.0, 16.04], [-6.49, 3.06, 18.2], [-8.66, 0.01, 20.37], [-6.48, 3.08, 22.71], [-8.7, 0.04, 24.62], [-4.35, 0.0, 7.18], [-2.19, 3.06, 9.44], [-4.35, 6.12, 11.65], [-2.16, 3.06, 13.87], [-4.33, 0.0, 16.04], [-2.16, 3.06, 18.2], [-4.33, 0.02, 20.47], [-2.21, 3.12, 22.82], [-4.44, 0.02, 25.16], [-0.02, 0.0, 7.18], [-19.5, 3.06, 9.44], [-0.03, 6.12, 11.65], [-19.48, 3.06, 13.87], [0.0, 0.0, 16.04], [-19.48, 3.06, 18.2], [-0.03, 0.01, 20.44], [-19.51, 3.08, 22.65], [-21.62, 0.16, 24.85], [-11.9, 2.33, 46.58], [-13.3, 0.26, 45.89], [-8.78, 2.11, 45.97], [-12.13, 1.21, 45.57], [-12.13, 4.23, 45.18], [-7.35, 4.02, 45.18], [-10.92, 0.25, 45.38], [-8.46, 0.07, 44.84], [-8.5, 3.06, 44.84], [-12.41, 1.96, 44.23], [-9.71, 3.96, 44.47], [-8.17, 2.23, 43.57], [-13.79, 5.9, 43.15], [-12.15, 4.13, 42.59], [-9.35, 5.92, 42.54], [-13.33, 4.98, 42.03], [-13.32, 1.9, 41.97], [-10.83, 1.62, 41.71], [-14.43, 4.02, 41.58], [-9.7, 3.73, 41.54], [-9.7, 0.66, 41.33], [-12.89, 5.87, 40.88], [-8.49, 1.49, 40.83], [-10.11, 5.82, 40.21], [-11.64, 3.64, 39.89], [-13.26, 1.85, 39.27], [-8.86, 3.59, 39.23], [-12.05, 2.68, 38.77], [-12.05, 5.73, 38.61], [-7.29, 5.42, 38.47], [-10.93, 1.72, 38.4], [-8.41, 1.45, 38.19], [-8.46, 4.5, 38.08], [-12.38, 3.55, 37.57], [-9.63, 5.36, 37.57], [-8.08, 3.58, 36.91], [-13.67, 1.27, 36.64], [-12.13, 5.61, 35.98], [-9.37, 1.31, 35.98], [-13.3, 0.35, 35.47], [-13.35, 3.4, 35.35], [-10.82, 3.13, 35.14], [-14.46, 5.55, 35.08], [-9.7, 5.24, 34.94], [-9.7, 2.17, 34.77], [-12.89, 1.26, 34.32], [-8.49, 3.0, 34.28], [-10.11, 1.22, 33.65], [-11.64, 5.15, 33.34], [-13.26, 3.36, 32.72], [-8.86, 5.11, 32.67], [-12.06, 4.19, 32.22], [-12.06, 1.12, 32.01], [-7.33, 0.83, 31.96], [-10.93, 3.23, 31.83], [-8.44, 2.95, 31.58], [-8.43, 5.99, 31.52], [-12.41, 5.06, 31.01], [-9.6, 0.72, 30.96], [-7.97, 5.07, 30.39], [-13.55, 2.62, 29.99], [-12.04, 0.89, 29.05], [-9.35, 2.86, 29.31], [-13.25, 1.79, 28.71], [-13.3, 4.79, 28.7], [-10.83, 4.58, 28.19], [-14.41, 0.83, 28.39], [-9.62, 0.6, 28.36], [-9.62, 3.62, 27.99], [-13.0, 2.74, 27.57], [-8.44, 4.57, 27.68], [-9.85, 2.52, 26.96], [-4.69, 2.33, 46.58], [-6.09, 0.26, 45.89], [-1.57, 2.11, 45.97], [-4.92, 1.21, 45.57], [-4.92, 4.23, 45.18], [-0.14, 4.02, 45.18], [-3.71, 0.25, 45.38], [-1.24, 0.07, 44.84], [-1.29, 3.06, 44.84], [-5.19, 1.96, 44.23], [-2.5, 3.96, 44.47], [-0.95, 2.23, 43.57], [-6.57, 5.9, 43.15], [-4.94, 4.13, 42.59], [-2.13, 5.92, 42.54], [-6.11, 4.98, 42.03], [-6.11, 1.9, 41.97], [-3.61, 1.62, 41.71], [-7.22, 4.02, 41.58], [-2.48, 3.73, 41.54], [-2.49, 0.66, 41.33], [-5.68, 5.87, 40.88], [-1.28, 1.49, 40.83], [-2.9, 5.82, 40.21], [-4.43, 3.64, 39.89], [-6.05, 1.85, 39.27], [-1.65, 3.59, 39.23], [-4.84, 2.68, 38.77], [-4.84, 5.73, 38.61], [-0.08, 5.42, 38.47], [-3.72, 1.72, 38.4], [-1.19, 1.45, 38.19], [-1.25, 4.5, 38.08], [-5.17, 3.55, 37.57], [-2.41, 5.36, 37.57], [-0.87, 3.58, 36.91], [-6.46, 1.27, 36.64], [-4.91, 5.61, 35.98], [-2.16, 1.31, 35.98], [-6.08, 0.35, 35.47], [-6.13, 3.4, 35.35], [-3.6, 3.13, 35.14], [-7.25, 5.55, 35.08], [-2.49, 5.24, 34.94], [-2.49, 2.17, 34.77], [-5.68, 1.26, 34.32], [-1.28, 3.0, 34.28], [-2.9, 1.22, 33.65], [-4.43, 5.15, 33.34], [-6.05, 3.36, 32.72], [-1.65, 5.11, 32.67], [-4.84, 4.2, 32.21], [-4.85, 1.12, 32.01], [-0.11, 0.83, 31.96], [-3.72, 3.23, 31.82], [-1.22, 2.95, 31.59], [-1.22, 5.99, 31.52], [-5.21, 5.07, 31.01], [-2.39, 0.72, 30.96], [-0.76, 5.06, 30.39], [-6.36, 2.61, 29.97], [-4.83, 0.89, 29.05], [-2.07, 2.84, 29.31], [-6.04, 1.79, 28.68], [-6.08, 4.78, 28.71], [-3.61, 4.56, 28.27], [-7.19, 0.83, 28.35], [-2.41, 0.59, 28.37], [-2.4, 3.62, 28.0], [-5.77, 2.75, 27.55], [-1.24, 4.58, 27.66], [-2.66, 2.53, 26.98], [-19.12, 2.33, 46.58], [-20.52, 0.26, 45.89], [-15.99, 2.11, 45.97], [-19.35, 1.21, 45.57], [-19.35, 4.23, 45.18], [-14.57, 4.02, 45.18], [-18.13, 0.25, 45.38], [-15.67, 0.07, 44.84], [-15.72, 3.06, 44.84], [-19.62, 1.96, 44.23], [-16.92, 3.96, 44.47], [-15.38, 2.23, 43.57], [-21.0, 5.9, 43.15], [-19.37, 4.13, 42.59], [-16.56, 5.92, 42.54], [-20.54, 4.98, 42.03], [-20.53, 1.9, 41.97], [-18.04, 1.62, 41.71], [-0.0, 4.02, 41.58], [-16.91, 3.73, 41.54], [-16.91, 0.66, 41.33], [-20.1, 5.87, 40.88], [-15.71, 1.49, 40.83], [-17.33, 5.82, 40.21], [-18.85, 3.64, 39.89], [-20.47, 1.85, 39.27], [-16.07, 3.59, 39.23], [-19.26, 2.68, 38.77], [-19.27, 5.73, 38.61], [-14.51, 5.42, 38.47], [-18.15, 1.72, 38.4], [-15.62, 1.45, 38.19], [-15.67, 4.5, 38.08], [-19.6, 3.55, 37.57], [-16.84, 5.36, 37.57], [-15.3, 3.58, 36.91], [-20.88, 1.27, 36.64], [-19.34, 5.61, 35.98], [-16.59, 1.31, 35.98], [-20.51, 0.35, 35.47], [-20.56, 3.4, 35.35], [-18.03, 3.13, 35.14], [-0.03, 5.55, 35.08], [-16.91, 5.24, 34.94], [-16.91, 2.17, 34.77], [-20.1, 1.26, 34.32], [-15.71, 3.0, 34.28], [-17.33, 1.22, 33.65], [-18.85, 5.15, 33.34], [-20.47, 3.36, 32.72], [-16.07, 5.11, 32.67], [-19.27, 4.19, 32.21], [-19.27, 1.12, 32.01], [-14.54, 0.83, 31.96], [-18.14, 3.23, 31.83], [-15.64, 2.95, 31.58], [-15.64, 5.99, 31.52], [-19.63, 5.06, 31.01], [-16.82, 0.72, 30.96], [-15.18, 5.06, 30.39], [-20.76, 2.62, 29.99], [-19.25, 0.88, 29.05], [-16.54, 2.87, 29.31], [-20.46, 1.79, 28.71], [-20.51, 4.78, 28.71], [-18.04, 4.58, 28.21], [-21.62, 0.82, 28.4], [-16.84, 0.61, 28.36], [-16.83, 3.64, 27.98], [-20.22, 2.74, 27.56], [-15.66, 4.6, 27.66], [-17.06, 2.54, 26.96]], "relaxed_positions_A": [[-17.33, 0.0, 7.18], [-15.17, 3.06, 9.44], [-17.34, 6.12, 11.65], [-15.15, 3.06, 13.87], [-17.31, 0.0, 16.04], [-15.15, 3.06, 18.2], [-17.33, 6.11, 20.45], [-15.14, 3.0, 22.79], [-17.36, 6.02, 24.81], [-13.01, 0.0, 7.18], [-10.84, 3.06, 9.44], [-13.01, 6.12, 11.65], [-10.82, 3.06, 13.87], [-12.98, 0.0, 16.04], [-10.82, 3.06, 18.2], [-12.99, 6.11, 20.5], [-10.86, 3.07, 22.75], [-12.93, -0.14, 25.22], [-8.68, 0.0, 7.18], [-6.52, 3.06, 9.44], [-8.68, 6.12, 11.65], [-6.49, 3.06, 13.87], [-8.66, 0.0, 16.04], [-6.49, 3.06, 18.2], [-8.67, 0.0, 20.39], [-6.49, 3.1, 22.74], [-8.73, 0.08, 24.7], [-4.35, 0.0, 7.18], [-2.19, 3.06, 9.44], [-4.35, 6.12, 11.65], [-2.16, 3.06, 13.87], [-4.33, 0.0, 16.04], [-2.16, 3.06, 18.2], [-4.32, 0.04, 20.53], [-2.22, 3.11, 22.87], [-4.48, 0.04, 25.21], [-0.02, 0.0, 7.18], [-19.5, 3.06, 9.44], [-0.03, 6.12, 11.65], [-19.48, 3.06, 13.87], [0.0, 0.0, 16.04], [-19.48, 3.06, 18.2], [-0.04, 0.01, 20.48], [-19.51, 3.06, 22.65], [-21.59, 0.12, 24.89], [-11.91, 2.3, 46.47], [-13.3, 0.22, 45.79], [-8.78, 2.08, 45.87], [-12.13, 1.18, 45.47], [-12.13, 4.2, 45.07], [-7.35, 3.99, 45.08], [-10.92, 0.22, 45.28], [-8.46, 0.04, 44.74], [-8.5, 3.03, 44.74], [-12.41, 1.93, 44.13], [-9.71, 3.93, 44.36], [-8.17, 2.2, 43.46], [-13.79, 5.87, 43.05], [-12.16, 4.1, 42.49], [-9.35, 5.88, 42.44], [-13.33, 4.94, 41.92], [-13.32, 1.87, 41.87], [-10.83, 1.59, 41.61], [-14.43, 3.99, 41.48], [-9.7, 3.7, 41.44], [-9.7, 0.63, 41.23], [-12.89, 5.83, 40.77], [-8.49, 1.46, 40.73], [-10.12, 5.79, 40.11], [-11.64, 3.6, 39.79], [-13.26, 1.81, 39.17], [-8.86, 3.56, 39.12], [-12.05, 2.65, 38.67], [-12.06, 5.7, 38.51], [-7.3, 5.39, 38.36], [-10.94, 1.68, 38.3], [-8.41, 1.42, 38.09], [-8.46, 4.47, 37.97], [-12.38, 3.51, 37.47], [-9.63, 5.33, 37.47], [-8.09, 3.55, 36.81], [-13.67, 1.24, 36.53], [-12.13, 5.58, 35.88], [-9.37, 1.27, 35.88], [-13.3, 0.32, 35.37], [-13.35, 3.37, 35.25], [-10.82, 3.1, 35.04], [-14.46, 5.52, 34.98], [-9.7, 5.21, 34.84], [-9.7, 2.14, 34.67], [-12.89, 1.22, 34.22], [-8.49, 2.97, 34.17], [-10.12, 1.18, 33.55], [-11.64, 5.11, 33.24], [-13.26, 3.33, 32.61], [-8.86, 5.07, 32.57], [-12.04, 4.15, 32.11], [-12.06, 1.08, 31.98], [-7.31, 0.84, 31.91], [-10.93, 3.16, 31.77], [-8.42, 2.94, 31.5], [-8.39, 5.98, 31.45], [-12.36, 5.06, 30.91], [-9.56, 0.7, 30.86], [-7.88, 5.02, 30.37], [-13.57, 2.64, 29.96], [-12.06, 0.9, 28.98], [-9.38, 2.87, 29.34], [-13.29, 1.82, 28.67], [-13.31, 4.81, 28.7], [-10.84, 4.64, 28.21], [-14.44, 0.84, 28.4], [-9.63, 0.64, 28.35], [-9.64, 3.66, 28.02], [-13.07, 2.8, 27.55], [-8.45, 4.61, 27.73], [-9.87, 2.56, 27.0], [-4.69, 2.3, 46.47], [-6.09, 0.22, 45.79], [-1.57, 2.08, 45.87], [-4.92, 1.18, 45.47], [-4.92, 4.2, 45.07], [-0.14, 3.99, 45.08], [-3.71, 0.22, 45.28], [-1.25, 0.04, 44.74], [-1.29, 3.03, 44.74], [-5.19, 1.93, 44.13], [-2.5, 3.93, 44.36], [-0.95, 2.2, 43.46], [-6.58, 5.87, 43.05], [-4.94, 4.1, 42.49], [-2.13, 5.88, 42.44], [-6.11, 4.94, 41.92], [-6.11, 1.87, 41.87], [-3.62, 1.59, 41.61], [-7.22, 3.99, 41.48], [-2.48, 3.7, 41.44], [-2.49, 0.63, 41.23], [-5.68, 5.83, 40.77], [-1.28, 1.46, 40.73], [-2.9, 5.79, 40.11], [-4.43, 3.6, 39.79], [-6.05, 1.81, 39.17], [-1.65, 3.56, 39.12], [-4.84, 2.65, 38.67], [-4.84, 5.7, 38.51], [-0.08, 5.39, 38.36], [-3.72, 1.68, 38.3], [-1.19, 1.42, 38.09], [-1.25, 4.47, 37.97], [-5.17, 3.51, 37.47], [-2.41, 5.33, 37.47], [-0.87, 3.55, 36.81], [-6.46, 1.24, 36.53], [-4.92, 5.58, 35.88], [-2.16, 1.27, 35.88], [-6.08, 0.32, 35.37], [-6.14, 3.37, 35.25], [-3.61, 3.1, 35.04], [-7.25, 5.52, 34.98], [-2.49, 5.21, 34.84], [-2.49, 2.14, 34.67], [-5.68, 1.22, 34.22], [-1.28, 2.97, 34.17], [-2.9, 1.18, 33.55], [-4.43, 5.11, 33.24], [-6.05, 3.33, 32.61], [-1.65, 5.07, 32.57], [-4.83, 4.15, 32.11], [-4.85, 1.08, 31.98], [-0.09, 0.84, 31.9], [-3.71, 3.16, 31.76], [-1.2, 2.94, 31.51], [-1.18, 5.98, 31.44], [-5.15, 5.06, 30.92], [-2.35, 0.7, 30.86], [-0.67, 5.02, 30.37], [-6.39, 2.64, 29.94], [-4.85, 0.91, 28.99], [-2.12, 2.86, 29.34], [-6.07, 1.82, 28.66], [-6.09, 4.8, 28.71], [-3.63, 4.61, 28.28], [-7.22, 0.82, 28.35], [-2.43, 0.64, 28.36], [-2.42, 3.66, 28.03], [-5.84, 2.8, 27.54], [-1.26, 4.63, 27.71], [-2.66, 2.56, 27.01], [-19.12, 2.3, 46.47], [-20.52, 0.22, 45.79], [-15.99, 2.08, 45.87], [-19.35, 1.18, 45.47], [-19.35, 4.2, 45.07], [-14.57, 3.99, 45.08], [-18.13, 0.22, 45.28], [-15.67, 0.04, 44.74], [-15.72, 3.03, 44.74], [-19.62, 1.93, 44.13], [-16.92, 3.93, 44.36], [-15.38, 2.2, 43.46], [-21.0, 5.87, 43.05], [-19.37, 4.1, 42.49], [-16.56, 5.88, 42.44], [-20.54, 4.94, 41.92], [-20.54, 1.87, 41.87], [-18.04, 1.59, 41.61], [-0.0, 3.99, 41.48], [-16.91, 3.7, 41.44], [-16.91, 0.63, 41.23], [-20.1, 5.83, 40.77], [-15.71, 1.46, 40.73], [-17.33, 5.79, 40.11], [-18.85, 3.6, 39.79], [-20.48, 1.81, 39.17], [-16.08, 3.56, 39.12], [-19.27, 2.65, 38.67], [-19.27, 5.7, 38.51], [-14.51, 5.39, 38.36], [-18.15, 1.68, 38.3], [-15.62, 1.42, 38.09], [-15.67, 4.47, 37.97], [-19.6, 3.51, 37.47], [-16.84, 5.33, 37.47], [-15.3, 3.55, 36.81], [-20.89, 1.24, 36.53], [-19.34, 5.58, 35.88], [-16.59, 1.27, 35.88], [-20.51, 0.32, 35.37], [-20.56, 3.37, 35.25], [-18.03, 3.1, 35.04], [-0.03, 5.52, 34.98], [-16.92, 5.21, 34.84], [-16.92, 2.14, 34.67], [-20.1, 1.22, 34.22], [-15.71, 2.97, 34.17], [-17.33, 1.18, 33.55], [-18.85, 5.11, 33.24], [-20.48, 3.33, 32.61], [-16.08, 5.07, 32.57], [-19.26, 4.15, 32.11], [-19.27, 1.08, 31.98], [-14.52, 0.84, 31.91], [-18.14, 3.16, 31.76], [-15.63, 2.94, 31.5], [-15.6, 5.98, 31.44], [-19.58, 5.06, 30.92], [-16.77, 0.7, 30.86], [-15.09, 5.02, 30.37], [-20.78, 2.64, 29.96], [-19.27, 0.9, 28.96], [-16.57, 2.88, 29.34], [-20.5, 1.81, 28.67], [-20.52, 4.8, 28.71], [-18.06, 4.63, 28.23], [-21.66, 0.82, 28.4], [-16.85, 0.65, 28.34], [-16.85, 3.68, 28.02], [-20.3, 2.79, 27.54], [-15.68, 4.64, 27.71], [-17.07, 2.57, 27.0]], "largest_force_eV_per_A": 0.051}, "run_times": ["structure search with the learned potential PET-MAD and D3 (261 atoms): 1,351 s on 16 vCPUs (AMD EPYC).", "r²SCAN+rVV10 potentials and edges of a bulk crystal in our DFT code, 2 runs (1 to 24 atoms): 4 to 10 s each on 16 vCPUs (AMD EPYC).", "HSE06 band edges of a bulk crystal in our DFT code (1 atoms): 6 s on 16 vCPUs (AMD EPYC).", "HSE06 band edges of a bulk crystal in our DFT code (24 atoms): 28 s on 60 vCPUs (AMD EPYC).", "r²SCAN+rVV10 relaxation of a slab in our DFT code (261 atoms): 873 s on 60 vCPUs (Intel Xeon).", "r²SCAN+rVV10 single point of a slab in our DFT code (261 atoms): 367 s on 60 vCPUs (Intel Xeon).", "r²SCAN+rVV10 relaxation of a slab in our DFT code, 2 runs (45 to 216 atoms): 50 to 822 s each on 16 vCPUs (AMD EPYC, Intel Xeon).", "r²SCAN+rVV10 single point of a slab in our DFT code, 2 runs (45 to 216 atoms): 48 to 279 s each on 16 vCPUs (Intel Xeon)."]}